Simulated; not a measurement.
{"formula": "CmSiBO5", "space_group": "P3_1", "property": "magnetic ground state among collinear orders", "method": {"name": "r²SCAN", "program": "dft", "known_error": "On compounds of Ce, Yb and the actinides in our tests, it told rightly whether a magnet has a net moment or is an antiferromagnet in 29 of 41, and gave moments to 30 of 43 that have no magnetic order."}, "notes": ["The moments are spins alone, and a site's is that within a sphere whose radius is about 0.4 of its atom's shortest bond.", "The values with spin–orbit coupling rest on a further run, with no atom moved and the spins started along c. All the others leave it out.", "Nearly all the compounds of Cm from which the hull is built are copies of like elements' compounds, so a missing competing phase is likelier than usual.", "The gap in r²SCAN is typically 20 to 30% too narrow, by our tests.", "With spin–orbit coupling a gap in r²SCAN is usually too narrow, so it needn't be nearer the real one than the gap without."], "caution": "Some of these results are doubtful; see the notes after them.", "values": {"magnetic_order": "ferrimagnetic", "kind_of_order_is_decided_in_this_method": false, "net_moment_μB_per_formula_unit": 2.33, "magnetisation_T": 0.31, "site_moments_μB": {"Cm": [6.47, -6.46]}, "with_spin_orbit": {"sizes_of_spin_moments_μB": {"Cm": 6.29}, "net_spin_moment_μB_per_formula_unit": 2.28}, "without_it_on_the_same_k_points": {"sizes_of_spin_moments_μB": {"Cm": 6.47}, "net_spin_moment_μB_per_formula_unit": 2.33}, "list_of_orders": [{"order": "spins opposed in all of the Cm–Cm pairs at 4.16 Å, all at 4.18 Å and all at 5.38 Å", "energy_meV_per_magnetic_atom": -1.2}, {"order": "spins opposed in all of the Cm–Cm pairs at 4.16 Å, 1/3 at 4.18 Å and 1/3 at 5.38 Å", "energy_meV_per_magnetic_atom": -0.9}, {"order": "the ground state's order (spins opposed in 2/3 of the Cm–Cm pairs at 4.16 Å, 2/3 at 4.18 Å and 2/3 at 5.38 Å)", "energy_meV_per_magnetic_atom": -0.8}, {"order": "spins opposed in 2/3 of the Cm–Cm pairs at 4.16 Å, 2/3 at 4.18 Å and none at 5.38 Å", "energy_meV_per_magnetic_atom": -0.8}, {"order": "parallel spins", "energy_meV_per_magnetic_atom": 0}]}, "structure": {"cell": {"a": 6.807, "c": 6.616}, "sites": [["Cm", "3a", 0.0012, 0.4172, 0], ["Si", "3a", 0.0011, 0.4195, 0.4972], ["B", "3a", 0.1163, 0.1002, 0.3617], ["O", "3a", 0.0682, 0.0128, 0.5648], ["O", "3a", 0.139, 0.3321, 0.3482], ["O", "3a", 0.1476, 0.605, 0.6655], ["O", "3a", 0.3523, 0.1573, 0.3062], ["O", "3a", 0.5227, 0.3877, 0.6667]], "relaxed_in": "r²SCAN", "starting_structure": "a guess, made by putting other elements into another crystal's structure, with its cell estimated from like compounds, by learned potentials and a fit to DFT's volumes"}, "ground_state": {"method": "r²SCAN", "program": "dft", "energy_above_hull_meV_per_atom": 0}, "notes_on_the_results": {"notes": ["By their coarse meshes of k-points, the list's energies can be several meV off.", "The magnetic order is undecided, since the lowest states are too close to rank with confidence. One of them has opposed spins and no net moment, and the values are for another. Spins are opposed in 2/3 of the Cm–Cm pairs at 4.16 Å and in 2/3 at 4.18 Å.", "No state is clearly lower than this one, of those found from nine collinear starts. The list's distances and energies, per Cm, are from rougher runs with fewer k-points, on the structure relaxed from parallel spins. With the full k-points, and relaxed only where that promised a gain, this state lies 0.8 meV per Cm below parallel spins. Relaxing this order promised next to no gain, so its structure is the one to which the parallel start relaxed. In the rougher runs, an opposed order at −0.9 meV per Cm has a gap in r²SCAN that is 0.14 eV wider than parallel spins'. The list leaves out further states, from −0.7 up."]}}